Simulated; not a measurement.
{"subject": "A substitution in water: the Ge–O bond of GeH(GeH₃)₂–OH, attacked in water by water, with 3 further water molecules", "context": "The cluster is a free molecule that stands for one site of germanium, with no lattice to hold it. The etchant is met in rinses and every aqueous bath. Clusters and etchants are crossed systematically, so this needn't be a workable etch, and one step's rate isn't a film's etch rate.", "cluster_smiles": "[GeH3][GeH:1]([GeH3])[OH:2]", "etchant_smiles": "[OH2:3]", "numbered_atoms": "1 is the centre, 2 leaves it, and 3 or an atom like it attacks. Protons on N, O, S and halogens are free to move, so the names are of the starting forms.", "total_charge": 0, "method": {"search": "A learned potential (OrbMol-v2), with a correction for the solvent that we fitted to DFT, searched at random for the complexes, intermediates and saddles, with protons passing directly or by way of the other molecules. It kept only paths on which the named etchant breaks the named bond, though a water may bind the centre too, and which leave the cluster's other bonds whole. So an attack by another of the molecules, on another bond or on a capping group may be faster. Most of that search ran on a quicker network that we taught to copy the potential, which then refined the lowest. All structures are closed shells, so no path by way of radicals, or of the solid's own electrons and holes, was searched.", "structures_and_vibrations": "B3LYP-D4 in PySCF, in a C-PCM continuum of water with SMD's radii (but at least 2 Å for metals), then converged the lowest candidates, followed each saddle downhill to both its ends by relaxations in short steps, and gave the vibrations, by differences of its forces. Its basis is def2-SVP on H to F, and def2-TZVP on heavier atoms without the main groups' f functions, with diffuse functions on N, chalcogens and halogens. Every structure, vibration and energy here is from DFT or beyond. ", "energies": "Final energies are single points by PySCF, in the def2-TZVPD basis with density fitting, in SMD's continuum of water at 25 °C, with SMD18's radii for Br and I and at least 2 Å for each metal. Elements past Kr have def2's scalar-relativistic core potentials, and there is no other relativity, no spin–orbit coupling and no counterpoise correction. The second continuum is C-PCM, with 1.2 times the van der Waals radii (1.32 Å for H, and at least 2.4 Å for metals) and no surface tensions. The values in a vacuum are on the same structures. There most ions with two or more negative charges don't bind their last electrons, which only the basis holds in.", "charges_and_bond_orders": "Charges, Wiberg's bond orders (both in intrinsic atomic orbitals) and frontier levels are ωB97M-V's in SMD. Atoms are numbered by their lines in that point's own structure, and angles are in degrees.", "free_energies": "A free energy adds to each method's energy the zero-point and thermal terms of a rigid rotor and harmonic oscillator, with Grimme's free-rotor entropy for soft modes, at 1 mol/L. Each state is the lowest arrangement that was found for it, with no symmetry number or entropy of conformers, so values are for one bond. Changes of conformer and of hydrogen bonds, the moves of protons away from an intermediate's centre or within the reactants' and products' complexes, and a metal's uptake of water are all taken to be fast.", "barriers_and_rates": "The barrier is the largest rise in free energy along the path, from the separate reactants, their complex, or any intermediate that is reached before that rise's top. B3LYP-D4, with estimated thermal terms, judges which minima off the path are so reached. But where such a minimum seemed deep enough to raise the barrier, and its way in lay within about 30 kJ/mol of that top, ωB97M-V at 25 °C settles it for all methods. Every method's barrier is along the path that is lowest by ωB97M-V, which needn't be its own lowest. Rates are Eyring's, with no tunnelling or recrossing. The continuum is that of pure water at 25 °C at every temperature, which is a rough stand-in for a hot or concentrated bath, and its own entropy is counted in the energy. Bringing molecules together costs a gas's entropy here, so a barrier from the separate reactants probably grows too fast with temperature, by roughly 15 kJ/mol in 100 K, and these rates give no reliable activation energy."}, "known_errors": "These calculations missed their check against measurements, in every method. On 31 measured rates of molecules in water, ωB97M-V's barriers are 13 kJ/mol (17%) off on average, which is over a hundredfold in rate. It orders 49 of 53 clearly different pairs of molecules' rates rightly, but its differences are about as far off as the measured ones are large. Against 19 etch rates of Si, Ge and their compounds, each taken as one site's barrier, it's 27 kJ/mol (30%) off, and orders only 16 of 21 clear pairs rightly, so it doesn't predict selectivities. Its 22 activation energies are 30 kJ/mol (51%) too low on average. No molecule tested an oxidation, fluoride's attack on Si, or any bond of Si or Ge but Si–O, and nothing tested HfO₂, ZrO₂, a low-k film or any III–V compound but AlN. In our own tests, three new searches in place of the one, with an earlier and less thorough way of following them up, moved 102 barriers by 4 kJ/mol (6%) on average, 13 of them by over 10, and by at most 26. Converging and vibrating the structures again in a triple-zeta basis on every atom moved 21 smaller cases' barriers by 1.2 kJ/mol (1.4%) on average, and by at most 4. The forces leave out the grid's response. Adding it, on a finer grid, moved 34 structures' free energies by 0.3 kJ/mol on average (0.4% of a typical barrier), and by at most 3.", "separate_reactants": {"about": "The zero of every level is the cluster alone at 1 mol/L, and the etchant together with its waters at 13.8 mol/L, which is pure water's 55.3 shared among such clusters, each in the continuum.", "cluster": {"centre": "Ge2", "centre's_charge": 0.59, "centre's_neighbours": [{"atoms": "Ge2–O1", "group": "OH, which leaves", "length_ang": 1.845, "bond_order": 0.73, "charge": -0.89, "hydrogen_bonds_accepted": 0}, {"atoms": "Ge2–Ge3", "group": "GeH₃", "length_ang": 2.444, "bond_order": 0.96, "charge": 0.25, "angle_from_the_leaving_atom": 108}, {"atoms": "Ge2–Ge4", "group": "GeH₃", "length_ang": 2.443, "bond_order": 0.96, "charge": 0.25, "angle_from_the_leaving_atom": 108}, {"atoms": "Ge2–H6", "group": "H", "length_ang": 1.544, "bond_order": 0.95, "charge": -0.09, "angle_from_the_leaving_atom": 101}], "highest_filled_eV": -9.004, "lowest_empty_eV": 1.026}, "etchant_with_its_waters": {"molecules": "4 H₂O", "highest_filled_eV": -11.552}}, "mechanism": "associative: the centre takes a new group, and the bond breaks afterwards", "lowest_path_found": [{"point": "the reactants' complex", "molecules": "Ge₃H₈O + 4 H₂O", "free_energy_at_25_C_kJ_per_mol": {"ωB97M-V": 12.8, "PBE0-D3(BJ)": 8.7, "r²SCAN-D4": 9.3, "LC-ωPBE-D3(BJ)": 10.8, "ωB97M-V in C-PCM": 22.8}, "energy_without_thermal_terms_by_ωB97M-V_kJ_per_mol": -37.6, "centre": "Ge2", "centre's_charge": 0.57, "centre's_neighbours": [{"atoms": "Ge2–O4", "group": "OH, which leaves", "length_ang": 1.842, "bond_order": 0.73, "charge": -0.86, "hydrogen_bonds_accepted": 1}, {"atoms": "Ge2–Ge1", "group": "GeH₃", "length_ang": 2.444, "bond_order": 0.96, "charge": 0.25, "angle_from_the_leaving_atom": 109}, {"atoms": "Ge2–Ge3", "group": "GeH₃", "length_ang": 2.443, "bond_order": 0.97, "charge": 0.26, "angle_from_the_leaving_atom": 109}, {"atoms": "Ge2–H12", "group": "H", "length_ang": 1.547, "bond_order": 0.94, "charge": -0.09, "angle_from_the_leaving_atom": 103}]}, {"point": "saddle 1", "what": "Between the two ends of its descents, Ge2–O6 forms, H22 moves from O7 to O8 and H24 moves from O8 to O4.", "unstable_mode_per_cm": "400i", "that_mode_mostly_changes": ["O7–H22", "O8–H22"], "free_energy_at_25_C_kJ_per_mol": {"ωB97M-V": 98.5, "PBE0-D3(BJ)": 94.4, "r²SCAN-D4": 86.2, "LC-ωPBE-D3(BJ)": 96.9, "ωB97M-V in C-PCM": 103.0}, "energy_without_thermal_terms_by_ωB97M-V_kJ_per_mol": 59.6, "note": "By ωB97M-V, with the thermal terms, it lies under a neighbouring minimum, and so is no barrier from that side.", "centre": "Ge2", "centre's_charge": 0.51, "centre's_neighbours": [{"atoms": "Ge2–O4", "group": "OH₂, which leaves", "length_ang": 2.1, "bond_order": 0.39, "charge": -0.72, "hydrogen_bonds_accepted": 0}, {"atoms": "Ge2–Ge1", "group": "GeH₃", "length_ang": 2.433, "bond_order": 0.97, "charge": 0.31, "angle_from_the_leaving_atom": 96}, {"atoms": "Ge2–Ge3", "group": "GeH₃", "length_ang": 2.442, "bond_order": 0.97, "charge": 0.29, "angle_from_the_leaving_atom": 95}, {"atoms": "Ge2–O6", "group": "OH₂", "length_ang": 2.295, "bond_order": 0.26, "charge": -0.73, "hydrogen_bonds_accepted": 0, "angle_from_the_leaving_atom": 168}, {"atoms": "Ge2–H12", "group": "H", "length_ang": 1.53, "bond_order": 0.95, "charge": -0.07, "angle_from_the_leaving_atom": 87}], "other_changing_bonds": [{"atoms": "O4–H24", "length_ang": 1.057, "bond_order": 0.6}, {"atoms": "O7–H22", "length_ang": 1.33, "bond_order": 0.34}, {"atoms": "O8–H22", "length_ang": 1.124, "bond_order": 0.52}, {"atoms": "O8–H24", "length_ang": 1.456, "bond_order": 0.24}]}, {"point": "intermediate 1", "what": "an adduct", "molecules": "Ge₃H₁₁O₂⁺ + OH⁻ + 2 H₂O", "free_energy_at_25_C_kJ_per_mol": {"ωB97M-V": 101.5, "PBE0-D3(BJ)": 98.2, "r²SCAN-D4": 91.5, "LC-ωPBE-D3(BJ)": 100.9, "ωB97M-V in C-PCM": 108.8}, "energy_without_thermal_terms_by_ωB97M-V_kJ_per_mol": 59.2, "centre": "Ge2", "centre's_charge": 0.51, "centre's_neighbours": [{"atoms": "Ge2–O4", "group": "OH₂, which leaves", "length_ang": 2.198, "bond_order": 0.32, "charge": -0.72, "hydrogen_bonds_accepted": 0}, {"atoms": "Ge2–Ge1", "group": "GeH₃", "length_ang": 2.433, "bond_order": 0.97, "charge": 0.31, "angle_from_the_leaving_atom": 94}, {"atoms": "Ge2–Ge3", "group": "GeH₃", "length_ang": 2.439, "bond_order": 0.97, "charge": 0.29, "angle_from_the_leaving_atom": 92}, {"atoms": "Ge2–O6", "group": "OH₂", "length_ang": 2.183, "bond_order": 0.33, "charge": -0.72, "hydrogen_bonds_accepted": 0, "angle_from_the_leaving_atom": 167}, {"atoms": "Ge2–H12", "group": "H", "length_ang": 1.529, "bond_order": 0.95, "charge": -0.07, "angle_from_the_leaving_atom": 84}]}, {"point": "saddle 2", "what": "Between the two ends of its descents, Ge2–O4 breaks, H17 moves from O6 to O8 and H24 moves from O8 to O7.", "unstable_mode_per_cm": "391i", "that_mode_mostly_changes": ["O7–H24", "O8–H24"], "free_energy_at_25_C_kJ_per_mol": {"ωB97M-V": 98.6, "PBE0-D3(BJ)": 93.6, "r²SCAN-D4": 86.1, "LC-ωPBE-D3(BJ)": 96.5, "ωB97M-V in C-PCM": 103.4}, "energy_without_thermal_terms_by_ωB97M-V_kJ_per_mol": 60.0, "note": "By ωB97M-V, with the thermal terms, it lies under a neighbouring minimum, and so is no barrier from that side.", "centre": "Ge2", "centre's_charge": 0.51, "centre's_neighbours": [{"atoms": "Ge2–O4", "group": "OH₂, which leaves", "length_ang": 2.281, "bond_order": 0.27, "charge": -0.73, "hydrogen_bonds_accepted": 0}, {"atoms": "Ge2–Ge1", "group": "GeH₃", "length_ang": 2.433, "bond_order": 0.97, "charge": 0.3, "angle_from_the_leaving_atom": 92}, {"atoms": "Ge2–Ge3", "group": "GeH₃", "length_ang": 2.439, "bond_order": 0.97, "charge": 0.28, "angle_from_the_leaving_atom": 90}, {"atoms": "Ge2–O6", "group": "OH₂", "length_ang": 2.109, "bond_order": 0.39, "charge": -0.72, "hydrogen_bonds_accepted": 0, "angle_from_the_leaving_atom": 167}, {"atoms": "Ge2–H12", "group": "H", "length_ang": 1.529, "bond_order": 0.95, "charge": -0.07, "angle_from_the_leaving_atom": 81}], "other_changing_bonds": [{"atoms": "O6–H17", "length_ang": 1.055, "bond_order": 0.61}, {"atoms": "O7–H24", "length_ang": 1.331, "bond_order": 0.34}, {"atoms": "O8–H17", "length_ang": 1.465, "bond_order": 0.24}, {"atoms": "O8–H24", "length_ang": 1.124, "bond_order": 0.52}]}, {"point": "the products' complex", "molecules": "Ge₃H₈O + 4 H₂O", "free_energy_at_25_C_kJ_per_mol": {"ωB97M-V": 11.4, "PBE0-D3(BJ)": 7.3, "r²SCAN-D4": 7.8, "LC-ωPBE-D3(BJ)": 9.4, "ωB97M-V in C-PCM": 20.5}, "energy_without_thermal_terms_by_ωB97M-V_kJ_per_mol": -37.3, "centre": "Ge2", "centre's_charge": 0.57, "centre's_neighbours": [{"atoms": "Ge2–O4", "group": "OH₂, which leaves", "length_ang": 3.869, "bond_order": 0, "charge": -0.79, "hydrogen_bonds_accepted": 1}, {"atoms": "Ge2–Ge1", "group": "GeH₃", "length_ang": 2.443, "bond_order": 0.97, "charge": 0.26}, {"atoms": "Ge2–Ge3", "group": "GeH₃", "length_ang": 2.446, "bond_order": 0.96, "charge": 0.24}, {"atoms": "Ge2–O5", "group": "OH", "length_ang": 1.842, "bond_order": 0.73, "charge": -0.85, "hydrogen_bonds_accepted": 1}, {"atoms": "Ge2–H12", "group": "H", "length_ang": 1.547, "bond_order": 0.94, "charge": -0.09}], "imaginary_modes_counted_as_real_per_cm": ["6i"]}], "barrier": {"at_25_C_kJ_per_mol": {"ωB97M-V": 101.5, "PBE0-D3(BJ)": 98.2, "r²SCAN-D4": 91.5, "LC-ωPBE-D3(BJ)": 100.9, "ωB97M-V in C-PCM": 108.8}, "range_over_the_methods_kJ_per_mol": 17.3, "that_range_as_percent_of_ωB97M-V's_barrier": 17, "by_ωB97M-V_it_runs": "from the separate reactants to intermediate 1", "its_parts_by_ωB97M-V_kJ_per_mol": {"energy_in_a_vacuum": 83.9, "the_continuum": -24.8, "zero_point_energy": -1.3, "thermal_enthalpy": 0.7, "minus_T_times_entropy": 42.8}, "the_same_rise_by_the_structures'_B3LYP-D4_kJ_per_mol": 92.4}, "rates": [{"celsius": 25, "barrier_by_ωB97M-V_kJ_per_mol": 101.5, "log10_of_the_rate_per_second_in_pure_water": {"ωB97M-V": -5.0, "PBE0-D3(BJ)": -4.4, "r²SCAN-D4": -3.2, "LC-ωPBE-D3(BJ)": -4.9, "ωB97M-V in C-PCM": -6.3}}, {"celsius": 80, "barrier_by_ωB97M-V_kJ_per_mol": 110.4, "log10_of_the_rate_per_second_in_pure_water": {"ωB97M-V": -3.5, "PBE0-D3(BJ)": -3.0, "r²SCAN-D4": -2.0, "LC-ωPBE-D3(BJ)": -3.4, "ωB97M-V in C-PCM": -4.5}}, {"celsius": 160, "barrier_by_ωB97M-V_kJ_per_mol": 123.5, "log10_of_the_rate_per_second_in_pure_water": {"ωB97M-V": -1.9, "PBE0-D3(BJ)": -1.5, "r²SCAN-D4": -0.7, "LC-ωPBE-D3(BJ)": -1.9, "ωB97M-V in C-PCM": -2.8}}], "other_saddles_or_held_points": {"about": "These are the structures' own B3LYP-D4 energies, with no thermal terms, above the reactants' complex. None is on the paths above.", "list": [{"between": ["the reactants' complex", "the products' complex"], "is_a_saddle": true, "energy_kJ_per_mol": 100.9, "changing_bonds_ang": ["Ge–O 2.08", "Ge–O 2.07", "O–H 1.52", "O–H 1.07", "O–H 1.08", "O–H 1.42", "O–H 1.03", "O–H 1.41", "O–H 1.03", "O–H 1.53"]}]}, "starts_in_the_search": 10625, "series": ["Ge–OH, with H or GeH₃ on the centre, in which what changes is the number of GeH₃ groups on the centre", "GeH(GeH₃)₂–OH with each etchant"], "structures_ang": {"the separate cluster": ["O 2.057 -0.289 0.924", "Ge 0.764 0.193 -0.300", "Ge -0.419 -1.825 -1.007", "Ge -0.672 1.883 0.724", "H 1.656 -0.690 1.712", "H 1.636 0.779 -1.431", "H -1.472 -1.474 -2.078", "H 0.562 -2.861 -1.594", "H -1.140 -2.458 0.201", "H -1.389 1.284 1.951", "H 0.155 3.101 1.184", "H -1.737 2.357 -0.285"], "the reactants' complex": ["Ge 2.133 -0.508 -1.046", "Ge 1.456 0.625 1.011", "Ge 0.767 -0.911 2.782", "O 0.056 1.758 0.626", "O -1.682 -0.211 -2.641", "O -0.349 2.093 -2.025", "O -1.729 -1.533 -0.252", "O -2.299 0.572 1.381", "H 2.354 0.498 -2.195", "H 1.062 -1.527 -1.482", "H 3.454 -1.267 -0.798", "H 2.562 1.594 1.489", "H 2.019 -1.506 3.459", "H -0.067 -2.067 2.197", "H -0.075 -0.180 3.847", "H -0.803 1.370 0.931", "H -0.175 1.999 -1.049", "H -1.161 -0.680 -3.309", "H 0.529 2.062 -2.434", "H -1.177 0.625 -2.462", "H -1.682 -1.091 -1.138", "H -0.809 -1.752 -0.035", "H -2.146 -0.246 0.841", "H -2.237 0.282 2.304"], "saddle 1": ["Ge -1.638 2.215 1.972", "Ge -0.568 0.594 0.508", "Ge 1.481 -0.513 1.246", "O -1.824 -1.018 0.993", "O 1.545 0.757 -2.491", "O 0.681 2.248 -0.477", "O 0.571 -1.629 -2.128", "O -1.122 -2.712 -0.719", "H -2.786 2.935 1.238", "H -2.200 1.489 3.208", "H -0.593 3.253 2.422", "H -1.081 0.455 -0.927", "H 1.824 0.009 2.657", "H 2.654 -0.194 0.303", "H 1.265 -2.035 1.318", "H -1.687 -1.376 1.886", "H 1.420 2.564 0.067", "H 1.067 -2.308 -2.606", "H 1.093 1.752 -1.250", "H 2.509 0.661 -2.507", "H 1.183 -0.189 -2.345", "H -0.352 -2.228 -1.380", "H -1.867 -2.947 -1.293", "H -1.573 -1.782 0.306"], "intermediate 1": ["Ge -1.729 2.233 1.892", "Ge -0.423 0.636 0.602", "Ge -1.089 0.144 -1.692", "O -1.525 -1.108 1.358", "O 0.015 -2.978 0.430", "O 1.059 2.108 -0.033", "O 2.121 -1.873 -0.466", "O 2.675 0.478 -1.237", "H -1.157 2.373 3.316", "H -3.186 1.741 1.973", "H -1.689 3.602 1.188", "H 0.773 -0.042 1.270", "H -0.795 1.370 -2.578", "H -2.604 -0.139 -1.703", "H -0.343 -1.082 -2.247", "H -2.420 -1.211 0.997", "H 1.734 1.540 -0.549", "H 0.299 -3.597 1.119", "H 0.718 2.767 -0.660", "H -0.980 -1.902 1.022", "H 2.675 -2.518 -0.928", "H 0.894 -2.539 0.063", "H 2.532 0.501 -2.195", "H 2.443 -0.504 -0.941"], "saddle 2": ["Ge -1.697 2.264 1.900", "Ge -0.376 0.672 0.621", "Ge -1.076 0.135 -1.653", "O -1.595 -1.092 1.401", "O 0.030 -2.967 0.491", "O 1.120 2.029 0.016", "O 2.115 -1.877 -0.597", "O 2.729 0.447 -1.095", "H -1.161 2.381 3.340", "H -3.161 1.790 1.938", "H -1.624 3.643 1.218", "H 0.741 -0.095 1.330", "H -0.836 1.369 -2.546", "H -2.582 -0.194 -1.639", "H -0.302 -1.064 -2.225", "H -2.480 -1.173 1.011", "H 1.822 1.425 -0.490", "H 0.854 -2.535 0.058", "H 0.814 2.700 -0.615", "H -1.060 -1.872 1.055", "H 2.921 -2.372 -0.394", "H -0.354 -3.534 -0.194", "H 2.708 0.537 -2.059", "H 2.452 -0.618 -0.872"], "the products' complex": ["Ge 1.424 -2.309 1.337", "Ge 1.799 -0.100 0.362", "Ge 1.281 0.008 -2.025", "O -0.519 2.936 -0.253", "O 0.765 1.123 1.272", "O -1.400 -0.158 2.363", "O -2.324 1.300 -1.484", "O -2.075 -1.057 -0.118", "H 0.138 -2.935 0.766", "H 2.611 -3.233 0.993", "H 1.294 -2.216 2.871", "H 3.235 0.411 0.625", "H 2.438 -0.643 -2.815", "H -0.013 -0.765 -2.343", "H 1.121 1.465 -2.505", "H 0.115 3.275 -0.903", "H 0.002 0.675 1.717", "H 0.002 2.294 0.301", "H -1.694 -0.549 1.500", "H -1.108 -0.914 2.895", "H -1.662 1.918 -1.078", "H -2.014 1.167 -2.393", "H -1.261 -1.472 -0.441", "H -2.156 -0.219 -0.642"]}, "run_times": ["search by a learned potential (OrbMol-v2) plus a model of solvation (24 atoms): 457 s on 32 vCPUs (Intel Xeon).", "convergence of saddles, with the descents to their ends, by B3LYP-D4 in C-PCM water, in PySCF, 5 runs (24 atoms): 673 to 966 s each on 8 vCPUs (AMD EPYC, Intel Xeon).", "relaxation of the lowest candidates by B3LYP-D4 in C-PCM water, in PySCF, 3 runs (24 atoms): 368 to 632 s each on 8 vCPUs (AMD EPYC, Intel Xeon).", "vibrations by B3LYP-D4 in C-PCM water, in PySCF, 6 runs (12 to 24 atoms): 214 to 1,353 s each on 16 vCPUs (AMD EPYC, Intel Xeon).", "def2-TZVPD single points in PySCF, in four functionals in SMD water, and in ωB97M-V also in C-PCM and a vacuum, 9 runs (3 to 24 atoms): 18 to 933 s each on 4 vCPUs (AMD EPYC).", "search by a learned potential (OrbMol-v2) plus a model of solvation, 2 runs (12 atoms): 18 to 287 s each on 16 vCPUs (AMD EPYC).", "relaxation of the lowest candidates by B3LYP-D4 in C-PCM water, in PySCF, 3 runs (3 to 12 atoms): 17 to 133 s each on 4 vCPUs (AMD EPYC).", "vibrations by B3LYP-D4 in C-PCM water, in PySCF, 2 runs (3 to 12 atoms): 7 to 235 s each on 4 vCPUs (AMD EPYC, Intel Xeon).", "search by a learned potential (OrbMol-v2) plus a model of solvation (3 atoms): 10 s on 4 vCPUs (AMD EPYC)."]}